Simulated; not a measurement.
{"material": "Fd-3m YRh₂(100) on Fm-3m LiCl(100)", "family": "metals on semiconductors and insulators", "design": {"substrate": "LiCl", "film": "YRh2", "fit": 1}, "method": "One abrupt interface between two stoichiometric slabs in vacuum, at 0 K, with the film strained to the substrate. Indices are on the axes of each space group's standard setting. Each crystal was relaxed beforehand in r²SCAN+rVV10 in VASP. The learned potential PET-MAD ranked its faces and endings, and with D3 chose the arrangement, and but for magnetic metals and some other magnets set the film's thinning and inner displacements and each slab's far face, which DFT holds as they are. r²SCAN+rVV10 in our DFT code (PAW, 480 eV, dipole correction) relaxed up to 6 Å on each side of the interface, and the same atoms of each slab alone, for up to three pairs of endings. The values are those of the pair with the highest work of separation less the cost of its two cuts, which is the potential's less what the bare slabs gain in DFT. Band edges are those of the unstrained bulk crystals in HSE06, plus any spin–orbit shift from r²SCAN in VASP, lined up by the atoms' potentials in each slab's middle, and followed to the interface along any field there.", "check_against_measurements": {"summary": "The barriers were compared with published measurements on 249 pairs, whatever face was measured and with a pair's two barriers related by its measured gap, and were 0.45 eV off for electrons and 0.53 for holes (root mean square), with the largest misses on wide gaps. Their differences between two substrates under one metal beat predicting none, though for electrons only narrowly without the gaps of over 5 eV, but those between two metals on one substrate didn't: they were 0.44 eV off against 0.38, though 70% of those measured at 0.2 eV or more had the right sign. The works were compared with those of 62 pairs, mostly from liquid drops on ceramics or glass and then raised by 28% (the median by which the solid metals' calculated surface energies exceed their liquids' measured surface tensions), and were 0.76 J/m² too high on average, most of all on nitrides, SiC and diamond, and their differences were worse than predicting none (1.04 against 0.54 J/m²). The dipole is unchecked. Where two metals' barriers were calculated to differ by 0.65 eV or more, the measured difference was typically a third of that, so a ranking of metals is the calculation's, and may not hold in real contacts. The 25 electron barriers that were calculated at 0.6 eV or less, with 1.5 eV or more for holes, were 0.5 eV too low on average. About a fifth of the library was added after this comparison: most of its magnets, ordered alloys and semimetals, every crystal of over 24 atoms, and those with Pr, Nd or a noble gas. Eleven electron barriers with those metals, seven of them Cr's, were then 0.77 eV off, or 0.43 without Cr on BN, which was 2.2 eV too low. Three more were stopped unfinished.", "properties": {"electron barrier": {"bar": "missed, with an error in a change of substrate of 0.63 eV, against a bar of 0.40 and 1.31 for predicting no change", "least_change_taken_as_resolved": "0.65 eV"}, "hole barrier": {"bar": "missed, with an error in a change of substrate of 0.80 eV, against a bar of 0.40 and 1.71 for predicting no change", "least_change_taken_as_resolved": "0.8 eV"}}, "failed": {"a barrier's change between two metals on one substrate": "an error of 0.44 eV, against a bar of 0.40 and 0.38 for predicting no change", "work of separation": "an error in a change of 1.04 J/m², against a bar of 0.45 and 0.54 for predicting no change"}}, "known_limit": "Against measurements of liquid metals on crystals with a gap, this method's works of separation did worse than predicting no change. They are those of ideal, clean faces, and can be many times the measured ones, above all on diamond, SiC and nitrides. Our DFT code often warns that a k-mesh, which is shifted off Γ, lacks the crystal's symmetry. For 107 bulk crystals with that warning, the HSE06 gaps were within 0.1 eV of VASP's. Its effect on the slabs is untested.", "warnings": ["Nothing tests how far the two crystals would react in time, or whether this interface could be grown. Other faces, endings or oxygen contents can give very different values."], "substrate": {"formula": "LiCl", "space_group": "Fm-3m", "lattice_lengths_A": [5.083, 5.083, 5.083], "face": "(100)", "cells_in_the_ending": 1, "outer_planes_before_relaxing": "LiCl, LiCl at 2.5 Å", "on_the_relaxed_bare_face": "each element's outermost atom lies at a depth of 0.0 Å for Cl and 0.2 Å for Li", "hse06_gap_eV": 7.89, "r2scan_rvv10_gap_without_spin_orbit_coupling_eV": 7.33, "spin_orbit_coupling_included": false, "bare_ionisation_energy_eV": 7.85, "bare_electron_affinity_eV": -0.04}, "film": {"formula": "YRh2", "space_group": "Fd-3m", "lattice_lengths_A": [7.482, 7.482, 7.482], "face": "(100)", "cells_in_the_ending": 1, "outer_planes_before_relaxing": "Rh₂, Y at 0.9 Å, Rh₂ at 1.9 Å, Y at 2.8 Å", "on_the_relaxed_bare_face": "each element's outermost atom lies at a depth of 0.0 Å for Rh and 0.6 Å for Y", "note": "The lattice lengths are the unstrained crystal's, and the bare levels the strained film's.", "bare_work_function_eV": 4.37}, "fit": "1 cell of YRh₂(100) on 2 of LiCl(100), with [01-1] along [001], in 25.8 Å² and 53 atoms; the film is strained by −3.9% and −3.9% in the plane and +4.9% along its normal", "values": {"electron_barrier_eV": 3.16, "hole_barrier_eV": 4.73, "work_of_separation_J_per_m2": 0.66, "shortest_distance_across_A": 2.49, "interface_dipole_eV": 1.25}, "standard_errors": {"work_of_separation_J_per_m2": 0.05, "electron_barrier_eV": 0.12, "hole_barrier_eV": 0.12, "interface_dipole_eV": 0.48, "shortest_distance_across_A": 0.03}, "definitions": {"electron_barrier_eV": "The substrate's conduction edge less the Fermi level.", "hole_barrier_eV": "The Fermi level less the substrate's valence edge.", "work_of_separation_J_per_m2": "The energy to part the interface into two relaxed slabs, with the film still strained.", "shortest_distance_across_A": "The shortest distance between an atom of the substrate and one of the film.", "interface_dipole_eV": "How far joining raises the film's levels against the substrate's, from where a common vacuum level puts them.", "standard_errors": "Rough allowances for tied endings, a field in a slab, charge in r²SCAN's bands or a semimetal's gap on the k-mesh. They aren't statistical, and leave out the method's own error."}, "search": ["the learned potential PET-MAD, with D3's dispersion, relaxed 30 placings of 3 pairs of endings, and has a work of separation of 0.77 J/m² for this one", "LiCl ends, before relaxing and in one cell of its face, in LiCl, LiCl at 2.5 Å", "YRh₂ ends, before relaxing and in one cell of its face, in Rh₂, Y at 0.9 Å, Rh₂ at 1.9 Å, Y at 2.8 Å"], "other_endings": ["in the same DFT with YRh₂ ending in Rh, Y at 0.9 Å, Rh₂ at 1.9 Å, Y at 2.8 Å (the cut goes through a plane of Rh₂, and leaves it partly filled, with Rh), which ranks 0.10 J/m² behind: electron barrier 3.39 eV, hole barrier 4.50 eV, dipole +0.29 eV and work of separation 0.76 J/m², with a bare work function of 3.64 eV for YRh₂ and Rh–Cl nearest across (its joined cell's furthest atom, of Li, moved 1.13 Å)", "in the same DFT with YRh₂ ending in Y, Rh₂ at 0.9 Å, Y at 1.9 Å, Rh₂ at 2.8 Å, which ranks 0.11 J/m² behind: electron barrier 2.81 eV, hole barrier 5.08 eV, dipole +0.29 eV and work of separation 0.56 J/m², with a bare work function of 3.06 eV for YRh₂ and Y–Cl nearest across (its joined cell's furthest atom, of Li, moved 0.30 Å)", "another pair of endings ties with the first, in this ranking or in the potential's alone, so its values could have come first"], "bonding": "shortest distance across 2.49 Å (Rh–Cl, the film's atom first); contacts within 1.17 times their covalent radii and 0.7 Å of both atoms' shortest: Rh–Cl 3.9 per nm² at 2.49 Å, Rh–Li 7.7 per nm² at 2.71–3.15 Å, Y–Cl 3.9 per nm² at 3.06 Å, Y–Li 3.9 per nm² at 3.64 Å", "structure": {"cell_A": [[3.594, 3.594, 0.0], [-3.594, 3.594, 0.0], [0.0, 0.0, 46.08]], "symbols": "Li Cl Li Cl Li Cl Li Cl Li Cl Li Cl Li Cl Li Cl Li Cl Li Cl Li Cl Li Cl Li Cl Li Cl Li Cl Li Cl Y Rh Rh Y Rh Rh Y Rh Rh Y Rh Rh Y Rh Rh Y Rh Rh Y Rh Rh", "substrate_atoms": 32, "positions_from_the_learned_potential_A": [[-1.79, 5.39, 6.8], [-3.59, 3.59, 6.62], [-3.58, 3.6, 9.16], [-1.8, 5.39, 9.23], [1.8, 1.8, 11.75], [0.0, 0.0, 11.75], [0.0, 0.0, 14.29], [1.8, 1.8, 14.29], [1.8, 1.8, 16.83], [0.0, 0.0, 16.83], [0.0, 0.0, 19.37], [1.8, 1.8, 19.37], [1.79, 1.79, 21.8], [3.59, 3.59, 21.99], [3.52, 3.56, 24.46], [-1.81, 5.36, 24.66], [-1.79, 1.8, 6.8], [0.0, 3.59, 6.62], [0.01, 3.6, 9.16], [1.8, 5.39, 9.23], [-1.8, 1.8, 11.75], [-0.0, 3.59, 11.75], [-0.0, 3.59, 14.29], [-1.8, 1.8, 14.29], [-1.8, 1.8, 16.83], [-0.0, 3.59, 16.83], [-0.0, 3.59, 19.37], [-1.8, 1.8, 19.37], [-1.79, 1.81, 21.78], [0.01, 3.6, 21.97], [-0.02, 3.58, 24.42], [-1.78, 1.83, 24.43], [1.42, 4.9, 39.46], [-1.31, 5.76, 38.58], [-3.04, 4.04, 38.59], [-0.38, 3.11, 37.46], [2.32, 4.0, 36.7], [0.52, 5.82, 36.69], [-2.17, 4.91, 35.61], [-1.28, 2.2, 34.7], [0.53, 4.01, 34.7], [-0.37, 6.7, 33.7], [-1.27, 4.01, 32.72], [0.53, 2.21, 32.72], [1.42, 4.9, 31.71], [-1.28, 5.79, 30.75], [-3.06, 4.02, 30.77], [-0.39, 3.09, 29.75], [2.37, 4.01, 28.81], [0.54, 5.83, 28.83], [-2.23, 4.85, 27.54], [-1.44, 2.05, 26.78], [0.34, 3.82, 27.18]], "relaxed_positions_A": [[-1.79, 5.39, 6.8], [-3.59, 3.59, 6.62], [-3.58, 3.6, 9.16], [-1.8, 5.39, 9.23], [1.8, 1.8, 11.75], [0.0, 0.0, 11.75], [0.0, 0.0, 14.29], [1.8, 1.8, 14.29], [1.8, 1.8, 16.83], [0.0, 0.0, 16.83], [0.0, 0.0, 19.37], [1.8, 1.8, 19.37], [1.79, 1.78, 21.94], [3.59, 3.59, 21.91], [3.53, 3.53, 24.44], [-1.81, 5.35, 24.55], [-1.79, 1.8, 6.8], [0.0, 3.59, 6.62], [0.01, 3.6, 9.16], [1.8, 5.39, 9.23], [-1.8, 1.8, 11.75], [0.0, 3.59, 11.75], [0.0, 3.59, 14.29], [-1.8, 1.8, 14.29], [-1.8, 1.8, 16.83], [0.0, 3.59, 16.83], [0.0, 3.59, 19.37], [-1.8, 1.8, 19.37], [-1.78, 1.81, 21.88], [0.02, 3.6, 21.9], [0.02, 3.59, 24.55], [-1.76, 1.83, 24.36], [1.41, 4.9, 39.49], [-1.32, 5.77, 38.61], [-3.05, 4.04, 38.62], [-0.39, 3.11, 37.5], [2.31, 4.01, 36.73], [0.51, 5.82, 36.72], [-2.18, 4.91, 35.65], [-1.29, 2.21, 34.73], [0.52, 4.02, 34.73], [-0.38, 6.71, 33.74], [-1.28, 4.01, 32.76], [0.51, 2.22, 32.76], [1.41, 4.9, 31.73], [-1.28, 5.81, 30.8], [-3.06, 4.03, 30.79], [-0.41, 3.09, 29.76], [2.34, 4.01, 28.87], [0.51, 5.83, 28.88], [-2.26, 4.83, 27.53], [-1.48, 2.02, 26.83], [0.32, 3.82, 27.23]], "largest_force_eV_per_A": 0.077}, "run_times": ["structure search with the learned potential PET-MAD and D3 (53 atoms): 206 s on 16 vCPUs (AMD EPYC).", "r²SCAN+rVV10 potentials and edges of a bulk crystal in our DFT code (2 atoms): 7 s on 16 vCPUs (AMD EPYC).", "HSE06 band edges of a bulk crystal in our DFT code (2 atoms): 4 s on 16 vCPUs (AMD EPYC).", "r²SCAN+rVV10 relaxation of a slab in our DFT code, 7 runs (21 to 53 atoms): 22 to 135 s each on 16 vCPUs (AMD EPYC).", "r²SCAN+rVV10 single point of a slab in our DFT code, 7 runs (21 to 53 atoms): 14 to 90 s each on 16 vCPUs (AMD EPYC, Intel Xeon)."]}